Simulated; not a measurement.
{"formula": "Bi3IrO7", "space_group": "P-1", "property": "pair of antisites", "of": {"defect": "Bi and Ir on each other's sites", "charge": 0}, "method": {"name": "r²SCAN supercell, relaxed in a fixed cell", "program": "dft", "known_error": "It wasn't checked against measurement; in our tests larger cells changed it by up to 0.52 eV, and may change it by more where the two atoms aren't neighbours or leave their sites."}, "notes": ["Two nearby atoms of unlike elements, from among Bi and Ir, were exchanged in an antiferromagnetic supercell of 88 atoms that repeats every 8.8 Å, and all atoms were relaxed in the fixed cell.", "An element's sites are numbered in the order in which the structure lists them.", "The values leave out spin–orbit coupling.", "The remaining notes are on the crystal's structure and ground state.", "The ground state's band edges weren't searched for again with spin–orbit coupling, so its gap with that may be too wide. The ground state's two gaps alone don't show whether spin–orbit coupling has inverted the bands.", "Without a U, r²SCAN can turn an insulating oxide or halide with moments into a metal.", "The magnetic orders were compared without spin–orbit coupling, which is strong on Ir, and can change which is lowest.", "r²SCAN can give a metal moments that are too large, or that the real one lacks, and can choose the wrong order."], "caution": "Some of these results are doubtful; see the notes after them.", "values": {"energy_to_exchange_two_nearby_atoms_eV": 1.86}, "structure": {"cell": {"a": 6.477, "b": 7.038, "c": 7.475, "alpha": 74.51, "beta": 89.76, "gamma": 76.76}, "sites": [["Bi", "2i", 0.2409, 0.5589, 0.3595], ["Bi", "2i", 0.2655, 0.5009, 0.873], ["Bi", "2i", 0.4729, 0.0064, 0.2543], ["Ir", "1a", 0, 0, 0], ["Ir", "1b", 0, 0, 0.5], ["O", "2i", 0.0941, 0.923, 0.2691], ["O", "2i", 0.116, 0.7062, 0.6064], ["O", "2i", 0.1256, 0.7059, 0.0434], ["O", "2i", 0.2748, 0.0586, 0.9531], ["O", "2i", 0.2777, 0.0552, 0.5161], ["O", "2i", 0.4691, 0.3621, 0.175], ["O", "2i", 0.4762, 0.3376, 0.652]], "relaxed_in": "r²SCAN", "starting_structure": "a guess, made by putting other elements into another crystal's structure, and relaxing or resizing it with learned potentials"}, "ground_state": {"method": "r²SCAN", "program": "dft", "energy_above_hull_meV_per_atom": 0, "magnetic_order": "antiferromagnetic"}, "notes_on_the_results": {"notes": ["Those differ slightly, which adds to the error of any difference between the runs, and can by itself fail a check.", "The cheapest pair is Bi2–Ir1 (4.15 Å), whose exchange takes 1.86 eV.", "The mean distance to the atoms that were nearest to each site goes from 2.18 to 1.97 Å with Ir on Bi2's site (3 O) and from 1.97 to 2.31 Å with Bi on Ir1's site (6 O, which end at 2.17 to 2.72 Å). Those atoms are each site's nearest before the swap, and needn't be so afterwards. The distances that shorten by 0.4 Å or more, to under 3.6 Å, are 1 Ir–O from 3.18 to 1.85 Å, 1 O–O from 3.96 to 2.72 Å, 1 O–O from 3.83 to 2.72 Å, 1 O–O from 4.36 to 2.90 Å, 1 O–O from 4.54 to 2.94 Å, 1 O–O from 3.42 to 3.00 Å and 1 more, which may include new bonds. One O atom moves by 1.5 Å.", "The exchanged atoms' moments: Ir −0.6 μB, against −0.6 on its own site. Each is counted in a sphere whose size follows the atom's shortest bond, so part of a change can come from that. It has a net moment of 1.76 μB.", "A learned potential (PET-OMat) gave DFT its first guesses, and found no other low minimum by pushing the atoms around this pair, leaving aside any in which it goes back. Also relaxed: Bi3–Ir2 (3.57 Å), 0.07 eV higher; Bi3–Ir2 (3.87 Å), 0.11 eV higher; Bi3–Ir1 (3.90 Å), 0.19 eV higher; Bi3–Ir1 (3.63 Å), 0.23 eV higher; Bi2–Ir2 (3.89 Å), 0.44 eV higher; Bi2–Ir1 (3.90 Å), 0.47 eV higher. Part of that comparison is only on the relaxation's coarser k-points. Further pairs were relaxed only with that potential, which puts Bi1–Ir2 (3.56 Å) and Bi1–Ir1 (3.56 Å) higher, though it can misrank them."]}, "run_times": {"this_property": ["The learned potential PET-OMat, relaxations of a supercell with an antisite pair (88 atoms, 9 defect positions): 96 s on 16 vCPUs (AMD EPYC).", "r²SCAN relaxation in a fixed cell, 7 runs (88 atoms, 18 k-points, spin-polarised): from 3.4 min (6 steps) to 5.5 min (8 steps) on 16 vCPUs (AMD EPYC), summing to 33 min.", "r²SCAN single point, 15 runs (spin-polarised): from 24 s (44 atoms, 36 k-points) to 3.8 min (88 atoms, 18 k-points) on 16 vCPUs, summing to 37 min.", "r²SCAN single point, 3 runs (88 atoms, 128 k-points, spin-polarised): 8.7 to 9.9 min each on 32 vCPUs (AMD EPYC), summing to 28 min.", "r²SCAN relaxation in a fixed cell, 2 runs (88 atoms, 18 k-points, spin-polarised): 51 min (9 steps) and 81 min (13 steps) on 16 vCPUs (AMD EPYC).", "Together these used 70 vCPU-hours.", "Its runs, timed or not, include those on the perfect crystal."]}}